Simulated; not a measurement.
{"material": "Pnma La₂TiO₅(001) on R-3c NdAlO₃(10-14)", "family": "junctions of semiconductors and insulators", "design": {"substrate": "NdAlO3", "film": "La2TiO5", "fit": 1}, "method": "One abrupt interface between two stoichiometric slabs in vacuum, at 0 K, with the film strained to the substrate. Indices are on the axes of each space group's standard setting. Each crystal was relaxed beforehand in r²SCAN+rVV10 in VASP. The learned potential PET-MAD ranked its faces and endings, and with D3 chose the arrangement, and but for magnetic metals and some other magnets set the film's thinning and inner displacements and each slab's far face, which DFT holds as they are. r²SCAN+rVV10 in our DFT code (PAW, 480 eV, dipole correction) relaxed up to 6 Å on each side of the interface, and the same atoms of each slab alone, for up to three pairs of endings. The values are those of the pair with the highest work of separation less the cost of its two cuts, which is the potential's less what the bare slabs gain in DFT. A further search with PET-MAD and D3 then tried the pairs of endings for which the first had kept no abrupt placing, and kept the lowest abrupt one or, failing that, the lowest that reacts. Its best pair of endings was relaxed in the same way, with its next if that was within 0.5 J/m², unless the potential put them over 1.5 J/m² behind the first search's best. They're ranked against single points of the first search's leading pair on that build, whose relaxed bare substrate they use where they share it. In that ranking the cuts' costs are from the bare slabs' DFT energies, with the potential's allowance for one face of a slab having relaxed more than the other. Any lead of under 0.4 J/m² then counts as a tie. Band edges are those of the unstrained bulk crystals in HSE06, plus any spin–orbit shift, lined up by the atoms' potentials in each slab's middle, and followed to the interface along any field there. The spin–orbit shifts of NdAlO₃ and La₂TiO₅ are from r²SCAN in VASP.", "check_against_measurements": {"summary": "The valence offsets were compared with published measurements on 103 pairs, whatever face was measured, and the conduction offsets on 40, many of them derived from measured gaps. They were 0.91 and 0.93 eV off (root mean square). Half of the valence offsets were within 0.38 eV, but 19 missed by over 1 eV, and the worst by 3.9 eV. Sorted afterwards, those with a face that is said to be made neutral by a partly filled plane, or with a warning of a field, did no better than predicting no change, and those with a gap of over 6 eV were about 1.2 eV off. The work and the dipole are unchecked. About a fifth of the library was added after this comparison: most of its magnets, ordered alloys and semimetals, every crystal of over 24 atoms, and those with Pr, Nd or a noble gas.", "properties": {"valence offset": {"bar": "missed, with a mean error in a change of 0.92 eV, against a bar of 0.35 and 1.76 for predicting no change", "least_change_taken_as_resolved": "0.95 eV"}, "conduction offset": {"bar": "missed, with a mean error in a change of 0.70 eV, against a bar of 0.35 and 1.42 for predicting no change", "least_change_taken_as_resolved": "0.95 eV"}}}, "warnings": ["The 4f electrons of Nd are held in the core, as for a trivalent atom, by pslibrary's PAW files with an added f projector that was set by agreement with VASP.", "In real NdAlO₃, 4f levels can lie inside this gap, which may then be narrower by half an eV or more, and neither code has them.", "Only those faces of La₂TiO₅ that have small cells were tried, so it may have one of lower energy.", "Nothing tests how far the two crystals would react in time, or whether this interface could be grown. Other faces, endings or oxygen contents can give very different values."], "caution": "Some of these results are doubtful; see the notes after them.", "substrate": {"formula": "NdAlO3", "space_group": "R-3c", "lattice_lengths_A": [5.316, 5.316, 12.875], "face": "(10-14)", "cells_in_the_ending": 1, "outer_planes_before_relaxing": "O₂, Nd₂Al₂O₂ at 1.2 Å, O₄ at 2.5 Å (the cut goes through a plane of O₄, and leaves it partly filled, with O₂)", "on_the_relaxed_bare_face": "each element's outermost atom lies at a depth of 0.0 Å for O, 1.0 Å for Nd and 1.1 Å for Al", "hse06_gap_eV": 5.68, "r2scan_rvv10_gap_without_spin_orbit_coupling_eV": 4.71, "spin_orbit_coupling_included": true, "bare_ionisation_energy_eV": 7.94, "bare_electron_affinity_eV": 2.27}, "film": {"formula": "La2TiO5", "space_group": "Pnma", "lattice_lengths_A": [10.996, 3.919, 11.378], "face": "(001)", "cells_in_the_ending": 1, "outer_planes_before_relaxing": "O, La at 0.3 Å, TiO₂ at 1.0 Å, O at 1.5 Å", "on_the_relaxed_bare_face": "each element's outermost atom lies at a depth of 0.0 Å for O, 0.2 Å for La and 0.9 Å for Ti", "note": "The lattice lengths are the unstrained crystal's, and the bare levels the strained film's.", "hse06_gap_eV": 5.09, "r2scan_rvv10_gap_without_spin_orbit_coupling_eV": 3.82, "spin_orbit_coupling_included": true, "bare_ionisation_energy_eV": 6.1, "bare_electron_affinity_eV": 1.01}, "fit": "2 cells of La₂TiO₅(001) on 2 of NdAlO₃(10-14), with [010] along [20-2-1], in 79.6 Å² and 268 atoms; the film is strained by −3.3% and −4.5% in the plane and +5.1% along its normal", "values": {"valence_offset_eV": 0.35, "conduction_offset_eV": -0.23, "work_of_separation_J_per_m2": null, "shortest_distance_across_A": 1.92, "interface_dipole_eV": -1.5, "alignment": "straddling (type I), with the lower conduction edge in La₂TiO₅ and the higher valence edge in La₂TiO₅"}, "standard_errors": {"work_of_separation_J_per_m2": null, "valence_offset_eV": 0.59, "conduction_offset_eV": 0.59, "interface_dipole_eV": 1.08, "shortest_distance_across_A": 0.02}, "definitions": {"valence_offset_eV": "The film's valence edge less the substrate's.", "conduction_offset_eV": "The film's conduction edge less the substrate's.", "work_of_separation_J_per_m2": "The energy to part the interface into two relaxed slabs, with the film still strained.", "shortest_distance_across_A": "The shortest distance between an atom of the substrate and one of the film.", "interface_dipole_eV": "How far joining raises the film's levels against the substrate's, from where a common vacuum level puts them.", "standard_errors": "Rough allowances for tied endings, a field in a slab, charge in r²SCAN's bands or a semimetal's gap on the k-mesh. They aren't statistical, and leave out the method's own error."}, "search": ["NdAlO₃ ends, before relaxing and in one cell of its face, in O₂, Nd₂Al₂O₂ at 1.2 Å, O₄ at 2.5 Å (the cut goes through a plane of O₄, and leaves it partly filled, with O₂)", "La₂TiO₅ ends, before relaxing and in one cell of its face, in O, La at 0.3 Å, TiO₂ at 1.0 Å, O at 1.5 Å", "the potential has no spin, and was given La in place of Nd"], "other_endings": null, "bonding": "shortest distance across 1.92 Å (Ti–O, the film's atom first); contacts within 1.17 times their covalent radii and 0.7 Å of both atoms' shortest: Ti–O 2.5 per nm² at 1.92–2.00 Å, O–Nd 5.0 per nm² at 2.29–2.66 Å, La–O 2.5 per nm² at 2.33–2.44 Å", "structure": {"cell_A": [[0.0, 7.49, 0.0], [-10.633, 0.0, 0.0], [0.0, 0.0, 56.0]], "symbols": "O O Nd Nd Al Al O O O O O O Nd Nd Al Al O O O O O O Nd Nd Al Al O O O O O O Nd Nd Al Al O O O O O O Nd Nd Al Al O O O O O O Nd Nd Al Al O O O O O O Nd Nd Al Al O O O O O O Nd Nd Al Al O O O O O O Nd Nd Al Al O O O O O O Nd Nd Al Al O O O O O O Nd Nd Al Al O O O O O O Nd Nd Al Al O O O O O O Nd Nd Al Al O O O O O O Nd Nd Al Al O O O O O La O O Ti O La O O La O Ti O O La O O La O O Ti O La O O La O Ti O O La O O La O O Ti O La O O La O Ti O O La O O La O O Ti O La O O La O Ti O O La O O La O O Ti O La O O La O Ti O O La O O La O O Ti O La O O La O Ti O O La O O La O O Ti O La O O La O Ti O O La O O La O O Ti O La O O La O Ti O O La O", "substrate_atoms": 140, "positions_from_the_learned_potential_A": [[-3.65, 3.62, 6.93], [-1.67, 7.37, 6.93], [-2.67, 1.73, 7.89], [-2.65, 5.48, 7.89], [-5.53, 7.36, 8.03], [-5.11, 3.61, 8.03], [-5.28, 1.73, 7.9], [-0.04, 5.48, 7.9], [-1.43, 3.57, 9.06], [-3.89, 7.32, 9.06], [-1.19, 7.41, 9.54], [-4.13, 3.67, 9.54], [-5.33, 5.48, 10.65], [-5.31, 1.74, 10.65], [-2.65, 3.62, 10.64], [-2.67, 7.37, 10.64], [-2.55, 5.49, 10.63], [-2.76, 1.75, 10.63], [-4.11, 7.26, 11.85], [-1.21, 3.52, 11.85], [-3.86, 3.74, 12.13], [-1.45, 7.48, 12.13], [-2.66, 1.76, 13.32], [-2.66, 5.5, 13.32], [-5.32, 7.38, 13.32], [-5.32, 3.63, 13.32], [-5.07, 1.76, 13.32], [-0.25, 5.5, 13.32], [-1.45, 3.47, 14.52], [-3.86, 7.21, 14.52], [-1.2, 0.08, 14.77], [-4.11, 3.82, 14.77], [-5.32, 5.53, 15.96], [-5.32, 1.79, 15.96], [-2.66, 3.66, 15.96], [-2.66, 7.4, 15.96], [-2.41, 5.53, 15.96], [-2.91, 1.79, 15.96], [-4.11, 7.24, 17.16], [-1.2, 3.5, 17.16], [-3.86, 3.85, 17.41], [-1.45, 0.11, 17.41], [-2.66, 1.82, 18.6], [-2.66, 5.56, 18.6], [-5.32, 7.43, 18.6], [-5.32, 3.69, 18.6], [-5.07, 1.82, 18.6], [-0.25, 5.56, 18.6], [-1.46, 3.61, 19.78], [-3.87, 7.3, 19.8], [-1.2, 0.03, 20.1], [-4.12, 3.82, 20.11], [-5.36, 5.58, 21.26], [-5.31, 1.84, 21.29], [-2.66, 3.67, 21.31], [-2.68, 7.47, 21.32], [-2.57, 5.58, 21.37], [-2.79, 1.83, 21.18], [-4.17, 7.39, 22.38], [-1.15, 3.64, 22.31], [-3.75, 3.69, 22.98], [-1.6, 0.08, 22.97], [-2.61, 1.82, 24.61], [-2.65, 5.58, 24.05], [-5.23, 7.44, 23.79], [-5.33, 3.67, 23.89], [-5.27, 1.78, 23.95], [-0.12, 5.63, 23.85], [-1.45, 3.77, 25.01], [-3.91, 7.35, 25.13], [-8.96, 3.62, 6.93], [-6.99, 7.37, 6.93], [-7.98, 1.73, 7.89], [-7.97, 5.48, 7.89], [-0.21, 7.36, 8.03], [-10.42, 3.61, 8.03], [-10.59, 1.73, 7.9], [-5.36, 5.48, 7.9], [-6.74, 3.57, 9.06], [-9.21, 7.32, 9.06], [-6.51, 7.41, 9.54], [-9.44, 3.67, 9.54], [-0.01, 5.48, 10.65], [-10.62, 1.74, 10.65], [-7.97, 3.62, 10.64], [-7.98, 7.37, 10.64], [-7.87, 5.49, 10.63], [-8.08, 1.75, 10.63], [-9.43, 7.26, 11.85], [-6.52, 3.52, 11.85], [-9.18, 3.74, 12.13], [-6.77, 7.48, 12.13], [-7.97, 1.76, 13.32], [-7.97, 5.5, 13.32], [-10.63, 7.38, 13.32], [-10.63, 3.63, 13.32], [-10.38, 1.76, 13.32], [-5.57, 5.5, 13.32], [-6.77, 3.47, 14.52], [-9.18, 7.21, 14.52], [-6.52, 0.08, 14.77], [-9.43, 3.82, 14.77], [-10.63, 5.53, 15.96], [-10.63, 1.79, 15.96], [-7.97, 3.66, 15.96], [-7.97, 7.4, 15.96], [-7.72, 5.53, 15.96], [-8.23, 1.79, 15.96], [-9.43, 7.24, 17.16], [-6.52, 3.5, 17.16], [-9.18, 3.85, 17.41], [-6.77, 0.11, 17.41], [-7.97, 1.82, 18.6], [-7.97, 5.56, 18.6], [-10.63, 7.43, 18.6], [-10.63, 3.69, 18.6], [-10.38, 1.82, 18.6], [-5.57, 5.56, 18.6], [-6.73, 3.59, 19.86], [-9.14, 7.32, 19.74], [-6.51, 0.05, 20.11], [-9.42, 3.79, 20.09], [-0.02, 5.57, 21.18], [-10.63, 1.86, 21.19], [-7.96, 3.69, 21.36], [-7.98, 7.45, 21.31], [-7.88, 5.56, 21.31], [-8.08, 1.84, 21.26], [-9.57, 7.43, 22.19], [-6.54, 3.62, 22.57], [-9.12, 3.74, 22.98], [-6.88, 0.01, 22.94], [-7.95, 1.87, 24.34], [-7.92, 5.53, 24.25], [-10.52, 7.49, 23.64], [-0.15, 3.71, 23.74], [-10.62, 1.84, 23.97], [-5.38, 5.59, 23.88], [-5.98, 3.68, 25.57], [-9.1, 7.42, 24.75], [-4.13, 3.59, 49.07], [-2.78, 1.73, 48.93], [-1.39, 3.59, 48.2], [-8.78, 3.6, 48.58], [-8.48, 1.73, 48.12], [-6.82, 1.73, 47.61], [-5.34, 3.6, 47.04], [-3.88, 1.72, 46.85], [-9.36, 1.73, 46.56], [-0.27, 3.6, 46.3], [-1.37, 1.72, 45.28], [-3.12, 1.72, 45.07], [-3.68, 3.6, 45.08], [-6.61, 3.6, 44.89], [-8.02, 1.73, 44.37], [-9.54, 3.6, 44.07], [-3.56, 1.73, 43.26], [-5.1, 3.6, 42.97], [-6.51, 1.73, 42.44], [-9.37, 1.73, 42.23], [-9.93, 3.6, 42.21], [-0.99, 3.55, 41.78], [-2.34, 1.71, 41.03], [-3.78, 3.6, 40.91], [-9.09, 3.6, 40.46], [-7.66, 1.71, 40.33], [-6.31, 3.55, 39.59], [-4.61, 3.6, 39.15], [-4.05, 1.73, 39.13], [-1.19, 1.72, 38.93], [-10.41, 3.6, 38.39], [-8.88, 1.73, 38.11], [-4.29, 3.61, 37.28], [-2.75, 1.73, 36.99], [-1.34, 3.61, 36.46], [-9.11, 3.6, 36.25], [-8.56, 1.72, 36.23], [-6.86, 1.78, 35.79], [-5.51, 3.62, 35.06], [-4.07, 1.73, 34.93], [-9.39, 1.73, 34.48], [-0.19, 3.62, 34.35], [-1.54, 1.78, 33.62], [-3.24, 1.73, 33.18], [-3.8, 3.6, 33.16], [-6.66, 3.62, 32.95], [-8.07, 1.73, 32.42], [-9.61, 3.61, 32.13], [-3.55, 1.74, 31.29], [-5.12, 3.61, 30.92], [-6.49, 1.68, 30.56], [-9.4, 1.72, 30.32], [-9.95, 3.6, 30.27], [-0.92, 3.55, 29.44], [-2.49, 1.71, 28.89], [-3.72, 3.61, 28.86], [-8.91, 3.61, 28.72], [-7.58, 1.71, 28.42], [-6.18, 3.59, 28.31], [-4.84, 3.62, 27.14], [-4.14, 1.89, 26.83], [-1.33, 1.52, 26.82], [-10.58, 3.6, 26.95], [-8.84, 1.99, 26.45], [-4.13, 7.34, 49.07], [-2.78, 5.47, 48.93], [-1.39, 7.33, 48.2], [-8.78, 7.35, 48.58], [-8.48, 5.47, 48.12], [-6.82, 5.47, 47.61], [-5.34, 7.34, 47.04], [-3.88, 5.47, 46.85], [-9.36, 5.47, 46.56], [-0.27, 7.34, 46.3], [-1.37, 5.47, 45.28], [-3.12, 5.47, 45.07], [-3.68, 7.34, 45.08], [-6.61, 7.34, 44.89], [-8.02, 5.47, 44.37], [-9.54, 7.34, 44.07], [-3.56, 5.47, 43.26], [-5.1, 7.34, 42.97], [-6.51, 5.47, 42.44], [-9.37, 5.47, 42.23], [-9.93, 7.35, 42.21], [-0.99, 7.29, 41.78], [-2.34, 5.46, 41.03], [-3.78, 7.34, 40.91], [-9.09, 7.34, 40.46], [-7.66, 5.46, 40.33], [-6.31, 7.3, 39.59], [-4.61, 7.34, 39.15], [-4.05, 5.47, 39.13], [-1.19, 5.47, 38.93], [-10.41, 7.34, 38.39], [-8.88, 5.47, 38.11], [-4.29, 7.35, 37.28], [-2.75, 5.48, 36.99], [-1.34, 7.36, 36.46], [-9.11, 7.35, 36.25], [-8.56, 5.47, 36.23], [-6.86, 5.53, 35.79], [-5.51, 7.37, 35.06], [-4.07, 5.48, 34.93], [-9.39, 5.48, 34.48], [-0.19, 7.37, 34.35], [-1.54, 5.53, 33.62], [-3.24, 5.47, 33.18], [-3.8, 7.35, 33.16], [-6.66, 7.36, 32.95], [-8.07, 5.48, 32.42], [-9.61, 7.35, 32.13], [-3.55, 5.47, 31.3], [-5.09, 7.36, 31.08], [-6.52, 5.55, 30.52], [-9.49, 5.48, 30.33], [-9.99, 7.35, 30.3], [-1.06, 7.42, 29.81], [-2.45, 5.51, 29.01], [-4.07, 7.38, 28.71], [-9.01, 7.33, 28.62], [-7.58, 5.47, 28.36], [-6.38, 7.34, 26.9], [-4.62, 7.29, 26.91], [-4.18, 5.4, 26.92], [-1.12, 5.63, 27.21], [-10.32, 7.33, 26.73], [-8.87, 5.2, 26.34]], "relaxed_positions_A": [[-3.65, 3.62, 6.93], [-1.67, 7.37, 6.93], [-2.67, 1.73, 7.89], [-2.65, 5.48, 7.89], [-5.53, 7.36, 8.03], [-5.11, 3.61, 8.03], [-5.28, 1.73, 7.9], [-0.04, 5.48, 7.9], [-1.43, 3.57, 9.06], [-3.89, 7.32, 9.06], [-1.19, 7.41, 9.54], [-4.13, 3.67, 9.54], [-5.33, 5.48, 10.65], [-5.31, 1.74, 10.65], [-2.65, 3.62, 10.64], [-2.67, 7.37, 10.64], [-2.55, 5.49, 10.63], [-2.76, 1.75, 10.63], [-4.11, 7.26, 11.85], [-1.21, 3.52, 11.85], [-3.86, 3.74, 12.13], [-1.45, 7.48, 12.13], [-2.66, 1.76, 13.32], [-2.66, 5.5, 13.32], [-5.32, 7.38, 13.32], [-5.32, 3.63, 13.32], [-5.07, 1.76, 13.32], [-0.25, 5.5, 13.32], [-1.45, 3.47, 14.52], [-3.86, 7.21, 14.52], [-1.2, 0.08, 14.77], [-4.11, 3.82, 14.77], [-5.32, 5.53, 15.96], [-5.32, 1.79, 15.96], [-2.66, 3.66, 15.96], [-2.66, 7.4, 15.96], [-2.41, 5.53, 15.96], [-2.91, 1.79, 15.96], [-4.11, 7.24, 17.16], [-1.2, 3.5, 17.16], [-3.86, 3.85, 17.41], [-1.45, 0.11, 17.41], [-2.66, 1.82, 18.6], [-2.66, 5.56, 18.6], [-5.32, 7.43, 18.6], [-5.32, 3.69, 18.6], [-5.07, 1.82, 18.6], [-0.25, 5.56, 18.6], [-1.51, 3.6, 19.72], [-3.82, 7.27, 19.75], [-1.17, 0.06, 20.11], [-4.16, 3.87, 20.15], [-5.38, 5.61, 21.22], [-5.29, 1.86, 21.26], [-2.64, 3.68, 21.29], [-2.69, 7.49, 21.29], [-2.51, 5.59, 21.38], [-2.83, 1.84, 21.13], [-4.23, 7.4, 22.27], [-1.06, 3.64, 22.2], [-3.67, 3.7, 23.02], [-1.66, 0.16, 23.0], [-2.6, 1.84, 24.54], [-2.62, 5.59, 24.0], [-5.21, 7.46, 23.72], [-5.31, 3.68, 23.83], [-5.23, 1.79, 23.85], [-0.18, 5.66, 23.71], [-1.43, 3.79, 24.91], [-3.88, 7.34, 25.02], [-8.96, 3.62, 6.93], [-6.99, 7.37, 6.93], [-7.98, 1.73, 7.89], [-7.97, 5.48, 7.89], [-0.21, 7.36, 8.03], [-10.42, 3.61, 8.03], [-10.59, 1.73, 7.9], [-5.36, 5.48, 7.9], [-6.74, 3.57, 9.06], [-9.21, 7.32, 9.06], [-6.51, 7.41, 9.54], [-9.44, 3.67, 9.54], [-0.01, 5.48, 10.65], [-10.62, 1.74, 10.65], [-7.97, 3.62, 10.64], [-7.98, 7.37, 10.64], [-7.87, 5.49, 10.63], [-8.08, 1.75, 10.63], [-9.43, 7.26, 11.85], [-6.52, 3.52, 11.85], [-9.18, 3.74, 12.13], [-6.77, 7.48, 12.13], [-7.97, 1.76, 13.32], [-7.97, 5.5, 13.32], [-10.63, 7.38, 13.32], [-10.63, 3.63, 13.32], [-10.38, 1.76, 13.32], [-5.57, 5.5, 13.32], [-6.77, 3.47, 14.52], [-9.18, 7.21, 14.52], [-6.52, 0.08, 14.77], [-9.43, 3.82, 14.77], [-10.63, 5.53, 15.96], [-10.63, 1.79, 15.96], [-7.97, 3.66, 15.96], [-7.97, 7.4, 15.96], [-7.72, 5.53, 15.96], [-8.23, 1.79, 15.96], [-9.43, 7.24, 17.16], [-6.52, 3.5, 17.16], [-9.18, 3.85, 17.41], [-6.77, 0.11, 17.41], [-7.97, 1.82, 18.6], [-7.97, 5.56, 18.6], [-10.63, 7.43, 18.6], [-10.63, 3.69, 18.6], [-10.38, 1.82, 18.6], [-5.57, 5.56, 18.6], [-6.79, 3.56, 19.8], [-9.09, 7.32, 19.68], [-6.47, 0.09, 20.13], [-9.46, 3.82, 20.12], [-0.04, 5.59, 21.14], [-10.61, 1.87, 21.14], [-7.95, 3.71, 21.32], [-7.99, 7.47, 21.28], [-7.84, 5.58, 21.27], [-8.14, 1.86, 21.25], [-9.63, 7.43, 22.09], [-6.46, 3.63, 22.45], [-9.02, 3.8, 23.05], [-6.91, 0.05, 22.93], [-7.96, 1.88, 24.23], [-7.84, 5.55, 24.21], [-10.53, 7.5, 23.56], [-0.12, 3.74, 23.67], [-10.55, 1.87, 23.84], [-5.38, 5.6, 23.77], [-6.08, 3.69, 25.45], [-9.09, 7.4, 24.64], [-4.14, 3.58, 48.98], [-2.78, 1.71, 48.83], [-1.39, 3.57, 48.11], [-8.79, 3.59, 48.49], [-8.48, 1.71, 48.03], [-6.82, 1.71, 47.51], [-5.34, 3.58, 46.95], [-3.88, 1.71, 46.76], [-9.36, 1.71, 46.46], [-0.28, 3.58, 46.21], [-1.37, 1.71, 45.18], [-3.13, 1.71, 44.97], [-3.69, 3.58, 44.98], [-6.61, 3.58, 44.8], [-8.02, 1.71, 44.27], [-9.55, 3.58, 43.98], [-3.57, 1.71, 43.16], [-5.1, 3.58, 42.88], [-6.51, 1.71, 42.34], [-9.38, 1.71, 42.14], [-9.93, 3.58, 42.11], [-1.0, 3.53, 41.68], [-2.35, 1.69, 40.94], [-3.78, 3.58, 40.81], [-9.1, 3.58, 40.36], [-7.66, 1.69, 40.24], [-6.31, 3.53, 39.49], [-4.61, 3.58, 39.06], [-4.05, 1.71, 39.04], [-1.19, 1.7, 38.84], [-10.42, 3.58, 38.3], [-8.88, 1.71, 38.01], [-4.29, 3.59, 37.18], [-2.75, 1.72, 36.9], [-1.35, 3.59, 36.36], [-9.11, 3.59, 36.16], [-8.56, 1.71, 36.13], [-6.86, 1.77, 35.69], [-5.51, 3.61, 34.96], [-4.08, 1.72, 34.83], [-9.4, 1.71, 34.39], [-0.2, 3.6, 34.26], [-1.55, 1.77, 33.52], [-3.24, 1.71, 33.09], [-3.8, 3.59, 33.06], [-6.67, 3.6, 32.86], [-8.07, 1.72, 32.32], [-9.61, 3.59, 32.03], [-3.55, 1.73, 31.18], [-5.12, 3.59, 30.82], [-6.49, 1.66, 30.46], [-9.42, 1.7, 30.22], [-9.96, 3.58, 30.17], [-0.94, 3.52, 29.32], [-2.49, 1.7, 28.77], [-3.73, 3.61, 28.72], [-8.91, 3.59, 28.64], [-7.58, 1.69, 28.31], [-6.18, 3.57, 28.21], [-4.85, 3.61, 27.03], [-4.16, 1.9, 26.69], [-1.35, 1.5, 26.66], [-10.57, 3.59, 26.84], [-8.83, 1.99, 26.35], [-4.14, 7.32, 48.98], [-2.78, 5.46, 48.83], [-1.39, 7.31, 48.11], [-8.79, 7.33, 48.49], [-8.48, 5.45, 48.03], [-6.82, 5.45, 47.51], [-5.34, 7.33, 46.95], [-3.88, 5.45, 46.76], [-9.36, 5.45, 46.46], [-0.28, 7.33, 46.21], [-1.37, 5.45, 45.18], [-3.13, 5.45, 44.97], [-3.69, 7.33, 44.98], [-6.61, 7.33, 44.8], [-8.02, 5.46, 44.27], [-9.55, 7.33, 43.98], [-3.57, 5.45, 43.16], [-5.1, 7.33, 42.88], [-6.51, 5.46, 42.34], [-9.38, 5.46, 42.14], [-9.93, 7.33, 42.11], [-1.0, 7.28, 41.68], [-2.35, 5.44, 40.94], [-3.78, 7.33, 40.81], [-9.1, 7.33, 40.36], [-7.66, 5.44, 40.24], [-6.31, 7.28, 39.49], [-4.61, 7.33, 39.06], [-4.05, 5.46, 39.04], [-1.19, 5.45, 38.84], [-10.42, 7.33, 38.3], [-8.88, 5.45, 38.01], [-4.29, 7.33, 37.18], [-2.75, 5.46, 36.9], [-1.35, 7.34, 36.36], [-9.11, 7.33, 36.16], [-8.56, 5.45, 36.13], [-6.86, 5.51, 35.69], [-5.51, 7.35, 34.96], [-4.08, 5.46, 34.83], [-9.4, 5.46, 34.39], [-0.2, 7.35, 34.26], [-1.55, 5.51, 33.52], [-3.24, 5.45, 33.09], [-3.8, 7.33, 33.06], [-6.67, 7.34, 32.86], [-8.07, 5.46, 32.32], [-9.61, 7.34, 32.03], [-3.55, 5.45, 31.2], [-5.09, 7.34, 30.98], [-6.52, 5.53, 30.42], [-9.53, 5.47, 30.22], [-10.01, 7.35, 30.21], [-1.08, 7.42, 29.71], [-2.42, 5.49, 28.93], [-4.05, 7.35, 28.59], [-9.02, 7.32, 28.54], [-7.59, 5.46, 28.27], [-6.37, 7.29, 26.8], [-4.61, 7.25, 26.8], [-4.17, 5.36, 26.75], [-1.13, 5.63, 27.09], [-10.3, 7.32, 26.62], [-8.88, 5.18, 26.24]], "largest_force_eV_per_A": 0.043}, "notes_on_the_results": {"warnings": ["NdAlO₃'s bare levels, and so the dipole, are those of its partly filled plane, and may be far from a real surface's. So may the line-up, where the crystals hardly bond.", "In the slab of La₂TiO₅, the elements' potentials have shifted from the bulk's by amounts that differ by 0.33 eV, and their mean places its edges.", "In the joined cell, through much of the slab of La₂TiO₅, some distances between neighbours have changed by about 0.3 Å beyond any strain, so it may no longer have the structure that is named.", "Another arrangement ties with the reported one, so its values could have come first."], "why_null": "Values of work_of_separation_J_per_m2 and other_endings that aren't known to be sound are left out."}, "run_times": ["structure search with the learned potential PET-MAD and D3 (268 atoms): 1,349 s on 16 vCPUs (AMD EPYC).", "r²SCAN+rVV10 potentials and edges of a bulk crystal in our DFT code, 2 runs (10 to 32 atoms): 5 to 9 s each on 16 vCPUs (AMD EPYC).", "HSE06 band edges of a bulk crystal in our DFT code (10 atoms): 22 s on 16 vCPUs (AMD EPYC).", "HSE06 band edges of a bulk crystal in our DFT code (32 atoms): 17 s on 60 vCPUs (AMD EPYC).", "r²SCAN+rVV10 relaxation of a slab in our DFT code, 5 runs (128 to 268 atoms): 99 to 1,732 s each on 16 vCPUs (AMD EPYC, Intel Xeon).", "r²SCAN+rVV10 single point of a slab in our DFT code, 5 runs (128 to 268 atoms): 79 to 695 s each on 16 vCPUs (AMD EPYC, Intel Xeon).", "structure search with the learned potential PET-MAD and D3 (268 atoms): 998 s on 16 vCPUs (AMD EPYC).", "r²SCAN+rVV10 single point of a slab in our DFT code, 2 runs (268 atoms): 165 to 300 s each on 32 vCPUs (AMD EPYC, Intel Xeon).", "r²SCAN+rVV10 single point of a slab in our DFT code (140 atoms): 151 s on 8 vCPUs (AMD EPYC).", "r²SCAN+rVV10 single point of a slab in our DFT code, 2 runs (128 atoms): 91 to 105 s each on 16 vCPUs (AMD EPYC).", "potentials and band edges of a bulk crystal in our DFT code, in r²SCAN+rVV10, 2 runs (10 to 32 atoms): 11 to 13 s each on 16 vCPUs (Intel Xeon).", "r²SCAN+rVV10 relaxation of a slab in our DFT code (268 atoms): 670 s on 32 vCPUs (AMD EPYC).", "r²SCAN+rVV10 relaxation of a slab in our DFT code (128 atoms): 152 s on 16 vCPUs (AMD EPYC).", "energies of bare slabs, with their faces cut and relaxed, in the learned potential PET-MAD with D3 (128 atoms): 74 s on 4 vCPUs (AMD EPYC).", "HSE06 band edges of NdAlO₃, at listed points and over the zone, in our DFT code (10 atoms): 15 s on 16 vCPUs (AMD EPYC).", "HSE06 band edges of La₂TiO₅, at listed points and over the zone, in our DFT code (32 atoms): 58 s on 16 vCPUs (AMD EPYC)."]}